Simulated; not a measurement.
{"property": "local vibrational modes of a defect", "host": "zinc-blende GaAs", "formula": "GaAs", "defect": "B on a site of Ga paired with an interstitial H", "symbol": "B_Ga–H_i", "charge": "-1", "space_group_of_the_host": "F-43m", "series": ["Local modes of an interstitial H paired with another defect, in zinc-blende GaAs", "Local modes of B_Ga–H_i in zinc-blende GaAs, by charge", "Local modes of B_Ga–H_i(-1) across hosts"], "method": "Every value is calculated by DFT, and not measured, in the plane-wave PAW program VASP 6.6.1, and is in the meta-GGA r²SCAN unless it's under another method's name. The cell has 64 sites, on the lattice of r²SCAN in our DFT code, with a shifted 2×2×2 k-mesh, a cutoff of 500 eV and the PAW files As_GW, B_GW, Ga_d_GW and H_GW. Its charge has a uniform background, and its forces no correction for that. Each run began with a rough one in PBEsol, from neutral atoms, whose mismatch in charge can set off a BRMIX warning there. The form and spin that it starts from were the lowest at this charge in HSE06, in a search of many sites, shapes and spins in our DFT code, on an earlier build, in which this charge is stable for some Fermi levels. That leaves out states whose carrier spreads into the host's bands. Such a search misses a lower form in about 4% of cases. r²SCAN relaxed that start, and moved each light atom (H#2 and B#1) by ±0.02 Å along three axes. The other force constants began as the perfect supercell's in r²SCAN, with guessed springs for new bonds. Those that a local mode needs were then calculated, by further moves along it, until at least 95% of it lay along calculated moves. That analysis is by our own code. To compare methods, r²SCAN, the screened hybrid HSE06 and the GGAs PBEsol and RPBE were each set to relax the defect in a cell of 64 sites with one k-point, and to move it there along the highest of those modes, up to three (only the highest of a degenerate set), allowing for a small change in their shape. All keep that one lattice. Each method's own would change its values. A stretch's anharmonic levels solve Schrödinger's equation on r²SCAN's curve along that mode alone. That leaves out its coupling to bends, rotation and the neighbours' own motion, which matters most for H between two atoms or in a strong hydrogen bond. There is no dispersion term, spin–orbit coupling, temperature or zero-point expansion of the lattice.", "lab_check": "For modes of H, r²SCAN passed a check against 43 measured lines, mostly stretches, in Si, Ge, III–V and II–VI compounds and oxides. Taking the anharmonic fundamental where one is given, it was 3.3% off on average and 12% at worst, and its changes between defects in one host were 15% off, with the right sign in all 61 that were over 3%. Ten of those stretches have only a harmonic value, which was 5% too high on average. With the same anharmonic shifts, HSE06 was about 4% off (mostly too high), PBEsol 6% (mostly too low) and RPBE 3%. For modes of heavier atoms, r²SCAN passed a check against 45 measured lines in semiconductors, with none in an oxide. It found no mode for one. Its harmonic values of the rest were 2.0% off on average and 9% at worst, and its changes between defects in one host were 8% off, with the right sign in 269 of the 270 that were over 3%. HSE06 was about 2% off, and PBEsol and RPBE 3 to 4% too low. Over both H and heavier atoms, 45 isotope shifts were 4.6% off. Most of the measured lines were read in abstracts, reviews and tables, and no mode in a gap of the host's bands was among them.", "known_error": "No larger cell was tried in this host. In silicon, a cell of this size with this k-mesh mostly gave wavenumbers up to 3% lower than one of 216 sites, and another structure for H beside Pt or Ag. Harder PAW files at 950 eV changed 115 defects' modes by 0.5% on average and 7% at most. Moving every atom changed three defects' by at most 0.2%. A mode near a band's edge can count as local in one cell and not in another, and one can be missed if it's weakly localised, above all in a gap, or if it lies mostly on a displaced neighbour. Under 1,000 cm⁻¹ HSE06's values, which come from its forces, are now and then rough. ", "definitions": "A local mode here lies outside the perfect crystal's phonon bands (over 1% above their top, or in a gap and 2.5% clear of them), and has at least 30% of its kinetic energy on the light atoms and their neighbours. The defect's other atoms may have modes of their own, which are given apart, and only where they were calculated and lie over 2% above the bands. The point group is that of the atoms within about 3 Å of the defect, to 0.05 Å. Modes that it makes degenerate are given as one, at their mean, since the cell's shape and its k-points can split them, and can lower the point group too. Wavenumbers are harmonic unless they're called anharmonic, and are for each element's commonest isotope. Whether a mode shows in infrared absorption or Raman scattering isn't calculated. A light atom's force constants and own wavenumbers are with every other atom held, along its three principal axes, and aren't lines of a spectrum. Its quartiles are those of the wavenumbers among which its kinetic energy along that axis is shared once all atoms move. Inside the host's bands these are rough, since they rest mostly on the perfect crystal's force constants, and are no sharp lines. A small v is a vacancy.", "structure_in_r²SCAN": {"shape": "One B lies between the sites, with 1 H at 1.20 Å and 3 As at 2.14 Å. One H lies between the sites, with 1 B at 1.20 Å, 3 Ga at 2.55 to 2.56 Å and 6 As at 2.57 to 2.95 Å. A 4-fold site of Ga is empty, 1.07 Å from the B and 2.28 Å from the H. Those two atoms are 1.20 Å apart.", "point_group": "C3v", "atoms_Å": {"B#1": "0.000 0.000 0.000", "H#2": "-0.694 -0.695 -0.694", "As#3": "1.875 -0.727 -0.727", "As#4": "-0.726 1.875 -0.726", "As#5": "-0.727 -0.726 1.875"}, "largest_force_left_eV/Å": 0.006}, "electrons_in_r²SCAN": {"net_spin_μB": 0, "least_gap_within_one_spin_at_the_k_point_eV": 1.51, "energies_of_other_net_spins_above_it_unrelaxed_with_64_sites_and_one_k_point_eV": {"2 μB": 1.49}}, "top_of_the_host's_phonon_bands_in_r²SCAN": "285 cm⁻¹, from the force constants of a perfect cell of 216 sites. Those lack the long-range field of the longest longitudinal optical waves, which may lie higher, or in a gap. Without that field a gap among the optical bands can also close, and a mode in it then isn't listed.", "local_modes": [{"r²SCAN_wavenumber_cm⁻¹": 2454, "degeneracy": 1, "lies": "760% above the host's phonon bands", "motion": "It mainly stretches B#1–H#2.", "shares_of_its_kinetic_energy": {"H#2": 0.92, "B#1": 0.08}, "moves_for_a_longest_of_1": {"B#1": "0.05 0.05 0.05", "H#2": "-0.58 -0.58 -0.58"}, "changes_of_bonds_with_those_moves": {"B#1–H#2": 1.09}, "direction_of_H#2's_move": "0° from a ⟨111⟩ direction", "isotopes_in_r²SCAN": [{"change": "D in place of H at H#2", "wavenumber_cm⁻¹": 1803, "shift_cm⁻¹": -651.5, "ratio_of_H's_to_D's": 1.361}, {"change": "¹⁰B in place of ¹¹B at B#1", "wavenumber_cm⁻¹": 2463, "shift_cm⁻¹": 9.4}], "anharmonic_in_r²SCAN": {"fundamental_cm⁻¹": 2339, "change_from_the_harmonic_%": -4.7, "first_overtone_cm⁻¹": 4563, "fundamental_with_D_cm⁻¹": 1740, "ratio_of_H's_to_D's": 1.344, "change_in_B#1–H#2_in_Å_and_energy_in_eV": ["-0.310 1.820", "-0.155 0.330", "0.000 0.000", "0.155 0.187", "0.310 0.579", "0.466 1.023"]}, "by_method_with_64_sites_and_one_k_point_cm⁻¹": {"r²SCAN": 2449, "HSE06": 2444, "PBEsol": 2325, "RPBE": 2393}, "methods'_range_as_%_of_their_mean": 5.2}, {"r²SCAN_wavenumber_cm⁻¹": 994, "degeneracy": 2, "split_in_this_cell_into_cm⁻¹": [994, 993], "lies": "248% above the host's phonon bands", "motion": "H#2 moves across its bond to B#1: a bend, or wag.", "shares_of_its_kinetic_energy": {"H#2": 0.98}, "isotopes_in_r²SCAN": [{"change": "D in place of H at H#2", "wavenumber_cm⁻¹": 713, "shift_cm⁻¹": -280.9, "ratio_of_H's_to_D's": 1.394}], "by_method_with_64_sites_and_one_k_point_cm⁻¹": {"r²SCAN": 1013, "HSE06": 1014, "PBEsol": 952, "RPBE": 973}, "methods'_range_as_%_of_their_mean": 6.2}, {"r²SCAN_wavenumber_cm⁻¹": 536, "degeneracy": 2, "split_in_this_cell_into_cm⁻¹": [536, 536], "lies": "88% above the host's phonon bands", "shares_of_its_kinetic_energy": {"B#1": 0.91, "As#3": 0.02, "As#4": 0.02, "As#5": 0.02}, "isotopes_in_r²SCAN": [{"change": "¹⁰B in place of ¹¹B at B#1", "wavenumber_cm⁻¹": 560, "shift_cm⁻¹": 23.7}], "by_method_with_64_sites_and_one_k_point_cm⁻¹": {"r²SCAN": 529, "HSE06": 551, "PBEsol": 539, "RPBE": 551}, "methods'_range_as_%_of_their_mean": 4.1}, {"r²SCAN_wavenumber_cm⁻¹": 383, "degeneracy": 1, "lies": "34% above the host's phonon bands", "shares_of_its_kinetic_energy": {"B#1": 0.85, "H#2": 0.07, "As#3": 0.02, "As#4": 0.02, "As#5": 0.02}, "moves_for_a_longest_of_1": {"B#1": "-0.58 -0.58 -0.58", "H#2": "-0.55 -0.55 -0.55", "As#3": "0.06 0.01 0.01", "As#4": "0.01 0.06 0.01", "As#5": "0.01 0.01 0.06"}, "changes_of_bonds_with_those_moves": {"B#1–As#4": 0.16, "B#1–As#3": 0.16, "B#1–As#5": 0.16}, "direction_of_B#1's_move": "0° from a ⟨111⟩ direction", "isotopes_in_r²SCAN": [{"change": "D in place of H at H#2", "wavenumber_cm⁻¹": 370, "shift_cm⁻¹": -12.8, "ratio_of_H's_to_D's": 1.035}, {"change": "¹⁰B in place of ¹¹B at B#1", "wavenumber_cm⁻¹": 398, "shift_cm⁻¹": 15.7}]}], "light_atoms_in_r²SCAN": [{"atom": "H#2", "neighbours_Å": {"B#1": 1.202}, "principal_axes": [{"axis": "-0.58 -0.58 -0.58", "force_constant_eV/Å²": 20.6, "own_wavenumber_cm⁻¹": 2360, "quartiles_cm⁻¹": [2450, 2450, 2450]}, {"axis": "-0.74 0.07 0.67", "force_constant_eV/Å²": 3.6, "own_wavenumber_cm⁻¹": 986, "quartiles_cm⁻¹": [990, 990, 990]}, {"axis": "0.34 -0.81 0.47", "force_constant_eV/Å²": 3.6, "own_wavenumber_cm⁻¹": 985, "quartiles_cm⁻¹": [990, 990, 990]}], "harmonic_zero_point_energy_saved_by_D_meV": 77}, {"atom": "B#1", "neighbours_Å": {"H#2": 1.202, "As#4": 2.138, "As#3": 2.138, "As#5": 2.138}, "principal_axes": [{"axis": "-0.58 -0.58 -0.58", "force_constant_eV/Å²": 23.9, "own_wavenumber_cm⁻¹": 768, "quartiles_cm⁻¹": [380, 380, 380]}, {"axis": "-0.72 0.70 0.02", "force_constant_eV/Å²": 11.3, "own_wavenumber_cm⁻¹": 529, "quartiles_cm⁻¹": [540, 540, 540]}, {"axis": "-0.39 -0.42 0.82", "force_constant_eV/Å²": 11.3, "own_wavenumber_cm⁻¹": 529, "quartiles_cm⁻¹": [540, 540, 540]}]}], "bonds_by_method_with_64_sites_and_one_k_point_Å": {"B#1–H#2": {"r²SCAN": 1.203, "HSE06": 1.208, "PBEsol": 1.226, "RPBE": 1.214}}, "host_crystal": {"primitive_cell_Å": ["2.8340 -2.8341 0.0000", "-2.8340 0.0000 -2.8340", "2.8340 2.8341 0.0000"], "supercell_matrices": {"64 sites": [[2, 4, 2], [2, 0, 2], [2, 0, -2]]}}, "run_times": ["r²SCAN relaxation, force constants and local modes, in VASP, in the small cell, on a 2×2×2 k-mesh (65 atoms): 4,313 s on 32 vCPUs (AMD EPYC).", "r²SCAN relaxation and displacements, in VASP, in the small cell (65 atoms): 1,322 s on 16 vCPUs (Intel Xeon).", "HSE06 relaxation and displacements, in VASP, in the small cell (65 atoms): 1,759 s on 32 vCPUs (AMD EPYC).", "PBEsol relaxation and displacements, in VASP, in the small cell (65 atoms): 393 s on 16 vCPUs (AMD EPYC).", "RPBE relaxation and displacements, in VASP, in the small cell (65 atoms): 560 s on 16 vCPUs (AMD EPYC).", "r²SCAN single point at another spin, in VASP, in the small cell (65 atoms): 107 s on 32 vCPUs (AMD EPYC)."]}